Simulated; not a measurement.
{"formula": "LuYS3", "space_group": "Cmcm", "property": "effective masses", "method": {"name": "r²SCAN without spin–orbit coupling or phonons, as the bare bands' conductivity masses, averaged over each edge's carriers at 300 K", "program": "The DFT code and BoltzTraP2 26.3.1", "known_error": "In our tests against HSE06 with spin–orbit coupling, r²SCAN's mean masses were 8% off for the electrons of 12 semiconductors and 13% off for the holes of nine, which were mostly too light."}, "notes": ["A carrier's mass is the harmonic mean over directions.", "The distance to the next band is the least at one k-point, among the states within 0.1 eV of the edge.", "Coordinates of k are in the reciprocal axes of the conventional cell."], "caution": "The crystal's structure or ground state is in some doubt; see the notes after the results.", "values": {"electron_mass_mₑ": 0.56, "electron_masses_by_direction_mₑ": {"along a": 0.36, "along c": 0.72, "along b": 0.81}, "electron_density_of_states_mass_mₑ": 0.6, "effective_density_of_conduction_states_at_300_K_per_cm3": 1.2e+19, "conduction_bottom_at": "zone-boundary point k = (0, 1, 0)", "distance_to_the_next_conduction_band_eV": 0.76, "hole_mass_mₑ": 0.71, "hole_masses_by_direction_mₑ": {"along c": 0.35, "along b": 1.4, "along a": 1.6}, "hole_density_of_states_mass_mₑ": 0.87, "effective_density_of_valence_states_at_300_K_per_cm3": 2e+19, "valence_top_at": "Γ", "distance_to_the_next_valence_band_eV": 0.34}, "structure": {"cell": {"a": 3.77, "b": 12.403, "c": 9.407}, "sites": [["Lu", "4a", 0, 0, 0], ["Y", "4c", 0, 0.2509, 0.25], ["S", "4c", 0, 0.9066, 0.25], ["S", "8f", 0, 0.3566, 0.5685]], "relaxed_in": "r²SCAN", "starting_structure": "a guess, made by putting other elements into another crystal's structure, and relaxing or resizing it with learned potentials"}, "ground_state": {"method": "r²SCAN", "program": "dft", "energy_above_hull_meV_per_atom": 12, "magnetic_order": "none"}, "notes_on_the_results": {"notes": ["The remaining notes are on the crystal's structure and ground state.", "Only estimates put some other structures of this formula higher, so one may still be lower. They rest partly on a stored DFT result in the DFT code's r²SCAN+rVV10, shifted by a fit to the scale of the DFT code's r²SCAN, and partly on a structure that a learned potential relaxed, and DFT didn't.", "At its size, the gap in r²SCAN is typically 20 to 40% too narrow, by our tests, and can be under half the real one."]}, "run_times": {"this_property": ["r²SCAN single point with band energies, 2 runs (10 atoms, 40 k-points): 15 s (bands at 66 k-points) and 22 s (bands at 81 k-points) on 4 vCPUs (Intel Xeon).", "r²SCAN single point with band energies, 4 runs (10 atoms, 40 k-points): from 9 s (bands at 245 k-points) to 19 s (bands at 320 k-points) on 16 vCPUs, summing to 53 s.", "BoltzTraP2, band interpolation and Boltzmann transport (10 atoms, 4 bands, 508 irreducible k-points): 17 s on 4 vCPUs (AMD EPYC).", "Together these used 18 vCPU-minutes."]}}